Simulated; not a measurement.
{"formula": "La2MoN4", "space_group": "P2_1/c", "property": "band gap", "method": {"name": "HSE06, without phonons or spin–orbit coupling, but for the values that name the coupling", "program": "dft", "known_error": "In our tests on 150 semiconductors to which it gave 1 to 4 eV, HSE06 missed the measured gap by 0.3 eV on average, and was up to about 1 eV too narrow in ionic ones."}, "notes": ["Coordinates of k are in the reciprocal axes of the conventional cell."], "structure": {"cell": {"a": 5.995, "b": 7.397, "c": 11.405, "beta": 117.04}, "sites": [["La", "4e", 0.0249, 0.0055, 0.3011], ["La", "4e", 0.2977, 0.6591, 0.5682], ["Mo", "4e", 0.3506, 0.218, 0.585], ["N", "4e", 0.1309, 0.1671, 0.1362], ["N", "4e", 0.266, 0.5196, 0.0572], ["N", "4e", 0.2794, 0.1773, 0.9234], ["N", "4e", 0.3108, 0.7473, 0.7971]], "relaxed_in": "r²SCAN", "starting_structure": "a guess, made by putting other elements into another crystal's structure, and relaxing or resizing it with learned potentials"}, "values": {"band_gap_eV": 2.79, "gap_type": "direct", "valence_top_at": "zone-boundary point k = (0.5, 0, 0)", "conduction_bottom_at": "zone-boundary point k = (0.5, 0, 0)", "least_direct_gap_eV": 2.79, "band_gap_with_spin_orbit_eV": 2.78}, "ground_state": {"method": "r²SCAN", "program": "dft", "energy_above_hull_meV_per_atom": 0, "band_gap_eV": 2.19, "magnetic_order": "none"}, "notes_on_the_results": {"notes": ["The gap with spin–orbit coupling is HSE06's, less the 0.01 eV that the coupling takes from the gap in r²SCAN on this structure."]}, "run_times": {"this_property": ["HSE06 single point with band energies (28 atoms, 24 k-points, bands at 4 k-points): 54 s on 16 vCPUs (AMD EPYC).", "r²SCAN+SOC single point with band energies (28 atoms, 24 k-points, with a search for the band edges over many further k-points): 33 s on 16 vCPUs (AMD EPYC).", "Together these used 23 vCPU-minutes.", "Of these, the runs added for a study of the band edges with spin–orbit coupling (methods run: r²SCAN+SOC) used 8.8 vCPU-minutes.", "A calculation may also rest on runs that weren't added for it."]}}